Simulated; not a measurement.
{"property": "how strain changes a point defect's energies", "host": "polar Hf0.5Zr0.5O2 with its cations ordered", "formula": "HfZrO4", "defect": "Sr on a site of Hf", "symbol": "Sr_Hf", "method": "Plane-wave PAW DFT, in a supercell of 144 sites with one k-point away from Γ, Gaussian smearing of 0.01 eV and no symmetry, at 0 K and without vibrations, dispersion or spin–orbit coupling. Each charge starts from its own lowest site, structure and spin, which a search of many sites, rebonded shapes and random moves had found in r²SCAN and HSE06, without strain and with an older build. HSE06 relaxed the atoms to 0.005 eV/Å without strain, and to 0.01 at each strain of the series. DD-r²SCAN and r²SCAN each moved the atoms again, without strain. Each method has its own lattice and elastic constants, and its cutoff's middle is 510 eV in HSE06, 570 eV in DD-r²SCAN and 570 eV in r²SCAN. DD-r²SCAN is a dielectric-dependent global hybrid on r²SCAN, whose 20.5% of exact exchange is the inverse of r²SCAN's optical permittivity. Each relaxed cell was searched for lower electronic states. A strained one starts from the unstrained structure and magnetic order, so another form may come lower under strain. Dipoles come from the stress less the perfect supercell's, averaged over the defect's own symmetry. Charged formation energies have Kumagai and Oba's correction, with r²SCAN's static permittivity and its slope in the strain. Their dipoles take the band edge's own slope, in place of the program's estimated offset.", "known_error": "Against measurements, and as a share of their mean size, HSE06 missed the volumes of 12 dopants in Si, Ge, GaAs and diamond by 20% on average, the pressure shifts of 16 levels in Si, Ge, GaAs and InP by 19%, and the traceless dipoles of 6 defects in Si and diamond by 26%, with every clear sign right. Most of those levels' shifts are largely the band's own. No other host was checked, and so no oxide or nitride.", "definitions": "Strain and stress are positive in tension. The conventional cell's a lies along x and its b in the plane of x and y, and tensors are listed as xx, yy, zz, yz, xz and xy. The elastic dipole is minus the formation energy's slope in the strain, with the atoms' chemical potentials fixed. The relaxation volume is that energy's slope in the pressure, where 1 Å³ is 6.24 meV/GPa. It's the crystal's change of volume at a fixed number of sites. An atom's listed neighbours are only its nearest, and may leave out bonds that are over about a tenth longer. A charged defect's values depend on where its electrons go, and have the Fermi level tied to the valence band's top unless they name the conduction band. Where a strain splits either edge, dipoles and slopes take its mean, while the series takes the highest valence state and the lowest conduction one. Under biaxial strain the crystal is a film on the named plane with a free face, and under uniaxial stress a bar along the named direction with free sides, both by linear elasticity. The values hold only for the printed form and its copies under the host's symmetry. Any form on an unlike site or along an unlike bond wasn't strained, though it can lie close in energy and have slopes of the other sign.", "notes": ["By the search it can also take the charge +1 and +2, at which it wasn't strained."], "host_crystal": {"space_group": "Pc", "a_b_c_Å": {"HSE06": [5.256, 5.046, 5.072], "DD-r²SCAN": [5.242, 5.034, 5.059], "r²SCAN": [5.265, 5.051, 5.078]}, "β_in_HSE06_degrees": 90.2, "volume_per_atom_Å3": {"HSE06": 11.21, "DD-r²SCAN": 11.13, "r²SCAN": 11.25}, "bulk_modulus_GPa": {"HSE06": 215, "DD-r²SCAN": 227, "r²SCAN": 214}, "elastic_constants_in_HSE06_GPa": {"C11": 370, "C12": 141, "C13": 105, "C22": 415, "C23": 132, "C25": 3, "C33": 406, "C35": 3, "C44": 95, "C46": -2, "C55": 88, "C66": 130}, "band_gap_eV": {"HSE06": 5.63, "DD-r²SCAN": 6.36, "r²SCAN": 4.47}, "gap_under_pressure_meV_per_GPa": {"HSE06": 10.9, "DD-r²SCAN": 13.5, "r²SCAN": 13.0}, "dipole_to_add_per_unit_charge_for_the_conduction_band_in_HSE06_eV": [-0.3, 3.6, 4.3, 0.0, 0.6, 0.0]}, "states": [{"charge": 0, "net_spin_μB": 0, "structure_in_HSE06": {"point_group_within_0.1_Å": "1", "in_words": "One Sr has 7 O at 2.33 to 2.65 Å, and lies 0.28 Å from a site of Hf, which in the perfect crystal has 7 neighbours at a mean 2.15 Å. The host's other largest moves are O by 0.89 Å, Hf by 0.55 Å, O by 0.39 Å and O by 0.34 Å.", "nearest_atoms_Å": ["Sr 0.00 0.00 0.00", "O -1.37 -1.32 1.35", "O 1.98 0.93 -0.88", "O 0.76 0.85 2.12", "O -1.53 -1.32 -1.37", "O 1.32 -1.67 -1.33", "O 1.42 -1.61 1.34", "O -1.06 2.28 -0.82", "Hf -2.86 2.29 0.32", "O -4.36 1.00 1.55"]}, "Bader_charges_and_volumes_in_HSE06": "Sr +1.62 e and 14.8 Å³; the perfect host's Hf +2.78 e and 9.7 Å³; the perfect host's O -1.38 e and 11.9 Å³; the perfect host's Zr +2.74 e and 9.8 Å³", "elastic_dipole_eV": {"HSE06": [17.2, 17.2, 25.4, 1.6, 0.7, 1.6], "DD-r²SCAN": [18.2, 17.2, 25.5, 1.7, 0.4, 1.6], "r²SCAN": [17.8, 16.6, 24.8, 1.5, 0.4, 1.7]}, "relaxation_volume_Å3": {"HSE06": 14.9, "DD-r²SCAN": 14.5, "r²SCAN": 14.8}, "slopes_of_the_formation_energy": {"meV_per_%_of_biaxial_strain": {"(0 0 1)": {"HSE06": -195, "DD-r²SCAN": -201, "r²SCAN": -195}}, "meV_per_%_of_strain_under_uniaxial_stress": {"[1 0 0]": {"HSE06": -80, "DD-r²SCAN": -86, "r²SCAN": -85}}}}, {"charge": -2, "net_spin_μB": 0, "structure_in_HSE06": {"point_group_within_0.1_Å": "1", "in_words": "One Sr has 7 O at 2.26 to 2.46 Å, and lies on a site of Hf, which in the perfect crystal has 7 neighbours at a mean 2.15 Å. The host's other largest moves are O by 0.36 Å.", "nearest_atoms_Å": ["Sr 0.00 0.00 0.00", "O -0.93 1.84 -0.91", "O -1.46 -1.19 1.35", "O 1.95 1.05 -0.90", "O 0.65 0.96 2.12", "O 1.27 -1.57 -1.38", "O -1.64 -1.20 -1.38", "O 1.38 -1.51 1.34"]}, "Bader_charges_and_volumes_in_HSE06": "Sr +1.59 e and 13.9 Å³", "elastic_dipole_eV": {"HSE06": [13.9, 24.7, 22.9, -2.7, 0.5, -0.4], "DD-r²SCAN": [15.2, 25.7, 23.7, -2.8, 0.4, -0.5], "r²SCAN": [14.4, 24.5, 22.9, -2.7, 0.3, -0.5]}, "relaxation_volume_Å3": {"HSE06": 14.9, "DD-r²SCAN": 15.0, "r²SCAN": 15.2}, "relaxation_volume_with_the_Fermi_level_at_the_conduction_band_Å3": {"HSE06": 11.4, "DD-r²SCAN": 10.7, "r²SCAN": 11.0}, "slopes_of_the_formation_energy": {"meV_per_%_of_biaxial_strain": {"(0 0 1)": {"HSE06": -253, "DD-r²SCAN": -266, "r²SCAN": -251}}, "meV_per_%_of_strain_under_uniaxial_stress": {"[1 0 0]": {"HSE06": -31, "DD-r²SCAN": -33, "r²SCAN": -31}}}}], "levels": [{"transition": "(0/-2)", "above_the_valence_band_eV": {"HSE06": 1.2, "DD-r²SCAN": 1.47, "r²SCAN": 0.36}, "growth_of_its_distance_from_the_valence_band_meV_per_GPa": {"HSE06": 0, "DD-r²SCAN": 2, "r²SCAN": 1}, "growth_of_its_distance_from_the_conduction_band_meV_per_GPa": {"HSE06": 11, "DD-r²SCAN": 12, "r²SCAN": 12}}], "agreement_of_the_methods": "Each of the defect's volumes and slopes has 3 methods. Of the 8 that aren't close to zero, they agree on every sign, and their range is a median 6% of the largest size.", "series_in_HSE06": {"hydrostatic_pressure": {"volume_change_%": [-1.5, 0.0, 1.5], "pressure_GPa": [3.38, 0.0, -3.06], "band_gap_eV": [5.668, 5.627, 5.598], "charge_0": {"change_in_formation_energy_meV": [302, 0, -297], "mean_distance_from_Sr_to_its_6_nearest_O_Å": [2.419, 2.431, 2.443]}, "charge_-2": {"change_in_formation_energy_meV": [309, 0, -293], "mean_distance_from_Sr_to_its_7_nearest_O_Å": [2.376, 2.391, 2.406]}, "(0/-2)_above_the_valence_band_eV": [1.199, 1.196, 1.197]}, "biaxial_strain_on_(0 0 1)": {"strain_%": [-2.0, -1.0, 0.0, 1.0, 2.0], "stress_GPa": [-10.21, -4.89, 0.0, 4.36, 8.01], "volume_change_per_unit_strain": 1.42, "band_gap_eV": [5.648, 5.638, 5.627, 5.625, 5.643], "rise_of_the_valence_top_beyond_its_mean_slope_meV": [0, -1, 0, -4, -19], "charge_0": {"change_in_formation_energy_meV": [379, 194, 0, -193, -373], "mean_distance_from_Sr_to_its_6_nearest_O_Å": [2.408, 2.419, 2.431, 2.443, 2.455]}, "charge_-2": {"change_in_formation_energy_meV": [491, 253, 0, -249, -471], "mean_distance_from_Sr_to_its_7_nearest_O_Å": [2.366, 2.378, 2.391, 2.405, 2.42]}, "(0/-2)_above_the_valence_band_eV": [1.251, 1.225, 1.196, 1.167, 1.146]}, "uniaxial_stress_along_[1 0 0]": {"strain_%": [-1.0, 0.0, 1.0], "stress_GPa": [-3.24, 0.0, 2.98], "volume_change_per_unit_strain": 0.55, "band_gap_eV": [5.607, 5.627, 5.648], "charge_0": {"change_in_formation_energy_meV": [80, 0, -79], "mean_distance_from_Sr_to_its_6_nearest_O_Å": [2.427, 2.431, 2.435]}, "charge_-2": {"change_in_formation_energy_meV": [29, 0, -31], "mean_distance_from_Sr_to_its_7_nearest_O_Å": [2.386, 2.391, 2.396]}, "(0/-2)_above_the_valence_band_eV": [1.17, 1.196, 1.22]}}, "run_times": ["HSE06 relaxation and search for lower states of the perfect supercell, in the DFT code (144 atoms): 38 s on one H100.", "HSE06 relaxation and search for lower states, in the DFT code, 2 runs (144 atoms): 35 to 42 s each on one H200.", "HSE06 relaxations and searches for lower states under strain of the perfect supercell, in the DFT code, 2 runs (144 atoms): 71 to 140 s each on one H200.", "HSE06 relaxations and searches for lower states under strain of the perfect supercell, in the DFT code (144 atoms): 72 s on one H100.", "HSE06 relaxations and searches for lower states under strain, in the DFT code, 2 runs (144 atoms): 236 to 264 s each on one H200.", "DD-r²SCAN relaxation and search for lower states of the perfect supercell, in the DFT code (144 atoms): 51 s on one H100.", "DD-r²SCAN relaxation and search for lower states, in the DFT code, 2 runs (144 atoms): 52 to 56 s each on one H200.", "r²SCAN relaxation and search for lower states of the perfect supercell, in the DFT code (144 atoms): 185 s on 8 vCPUs (AMD EPYC).", "r²SCAN relaxation and search for lower states, in the DFT code, 2 runs (144 atoms): 587 to 778 s each on 8 vCPUs (Intel Xeon)."]}